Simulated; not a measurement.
{"property": "nucleation of a metal on a surface: a small cluster, flat against heaped", "metal": "W", "atoms": 3, "substrate": "Mo(110)", "series": ["W clusters on Mo(110), by the number of atoms", "Clusters of 3 atoms on Mo(110), by the metal", "Clusters of 3 W atoms, by the substrate"], "slab": "The slab was cut from the bulk crystal, and its lowest 48 atoms are held. Its cell has 96 atoms.", "method": "Plane-wave PAW DFT, with a dipole correction, a 3×3 k-mesh and 0.15 eV of Gaussian smearing, from which the energies are extrapolated to none. r²SCAN+rVV10 (cutoff 450 eV) chose the structures. RPBE (420 eV) and PBEsol (420 eV) relaxed those again wherever they give a value, with no wider search. Each of these has its own lattice constant. In the DFT code each final energy had a search for lower electronic states with collinear spins, which doesn't try every magnetic order. There is no spin–orbit, zero-point or thermal term, and no vibrations were calculated. The free atom is in each method's lowest state, which needn't be the real atom's.", "search": "The learned potentials PET-MAD-S v1.6.0 and PET-OMat-S v1.0.0 (with D3) relaxed 200 random, grown and altered starts, and any that split or came within 4.3 Å of its periodic image was dropped. r²SCAN+rVV10 at 450 eV on a 2×2 k-mesh shifted off Γ began to relax 6 of their low structures, and went on with 3, of which 1 had the full settings. A potential also chose some of the relaxations' steps, but every structure here ends on DFT's own forces (at most 0.06 eV/Å, or 0.08 in the other relaxed methods).", "definitions": "A cluster is heaped if an atom sits on top of others, or stands over 1.2 Å above one and clearly further from the slab, so an upright one counts. Any other is called flat, and can be tilted, puckered or even three-dimensional. Either may be a saddle. One under which a bond of the slab has parted counts apart, as reacted. Reactions, alloying and defects weren't searched for. But for their difference, the energies are of the lower of flat and heaped, and a positive binding is a gain.", "known_errors": "This method missed our own marks against measurements. In r²SCAN+rVV10, dimers' binding on metals had a median error of 47% (0.09 eV; always guessing the measured median gives 34%), too strong in 6 of 14, with the right sign in 10 of 11 changes over 0.1 eV. Lone atoms' binding, nearly all on metals, had a median error of 26% (0.53 eV; always guessing the measured median gives 15%), too strong in 21 of 26, with the right sign in 48 of 62 changes over 0.1 eV. Whether the flat cluster of six is the lower gave the observed wetting in 50 of 59 pairs, and wrongly said 'wets' in 9 and 'does not wet' in 0, while guessing that metals alone are wetted gets 50. No nitride, silica or passivated face was among these. A search of twice the effort from another seed, on 25 random pairs of this sort, ended over 0.1 eV lower for 8 of 129 structures and as much higher for 1 (by at most 1.2 eV, or 11% of that one's binding against free atoms). It found 6 forms that the first hadn't, and missed 3. With a denser mesh (and a metal one layer thicker) or a wider sheet, the binding per atom of 12 clusters of four against free atoms moved by at most 0.09 eV (2%). Heaped less flat moved by at most 0.11 eV (10% of its mean size), but for one case whose new search missed the lowest heap, by 2.0 eV.", "energies_eV": {"binding per atom, against lone adatoms": {"r²SCAN+rVV10": 0.37, "RPBE": 0.33, "PBEsol": 0.41}, "binding of the last atom, against a lone adatom": {"r²SCAN+rVV10": 0.62, "RPBE": 0.54, "PBEsol": 0.66}, "energy per atom over the bulk metal": {"r²SCAN+rVV10": 1.48, "RPBE": 1.24, "PBEsol": 1.39}, "binding per atom, against free atoms": {"r²SCAN+rVV10": 6.87, "RPBE": 6.42, "PBEsol": 7.75}}, "agreement_on_the_sign": {"binding per atom, against lone adatoms": "all 3 methods agree"}, "forms_not_found": {"heaped": "The potentials' search gave no heaped structure, so DFT tried none."}, "structures_in_r²SCAN+rVV10": {"surface_cell_ang": [[10.89, -7.7], [7.26, 10.27]], "flat": {"shape": "planar", "raised_atoms": 0, "distances_between_neighbours_ang": [2.6, 2.6], "each_atom's_nearest_in_the_slab_ang": ["Mo 2.42, Mo 2.47", "Mo 2.43, Mo 2.53", "Mo 2.42, Mo 2.47"], "heights_over_the_clean_slab's_highest_atom_but_H_ang": [1.95, 1.99, 1.95], "largest_move_of_a_slab_atom_but_H_ang": 0.12, "bader_charge_e": -0.52, "atoms'_Hirshfeld_moments_muB": [0.0, 0.0, 0.0], "moment_of_the_cell_muB": 0.0, "work_function_eV": 4.23, "binding_within_the_cluster_lifted_off_and_frozen_eV": 5.18, "binding_of_that_frozen_cluster_to_the_slab_eV": 15.43, "distance_to_its_periodic_image_ang": 9.0, "atoms_from_its_middle_ang": ["W 2.05 -0.87 -0.01", "W -0.55 -0.77 0.03", "W -1.50 1.64 -0.01"], "nearest_slab_atoms_ang": ["Mo -2.48 0.44 -1.87", "Mo 1.24 -2.19 -1.87", "Mo 0.33 0.47 -1.87", "Mo -0.62 2.97 -1.90", "Mo 3.00 0.41 -1.90", "Mo -1.48 -2.09 -1.91", "Mo 3.96 -2.16 -1.88", "Mo -3.35 3.02 -1.88"]}}, "lone_adatom": {"binding_against_the_free_atom_eV": {"r²SCAN+rVV10": 6.5, "RPBE": 6.09, "PBEsol": 7.34}, "in_r²SCAN+rVV10": {"each_atom's_nearest_in_the_slab_ang": ["Mo 2.40, Mo 2.40, Mo 2.76, Mo 2.76"], "heights_over_the_clean_slab's_highest_atom_but_H_ang": [1.81], "largest_move_of_a_slab_atom_but_H_ang": 0.13, "bader_charge_e": -0.21, "atoms'_Hirshfeld_moments_muB": [0.0], "moment_of_the_cell_muB": 0.0, "work_function_eV": 4.47}}, "free_atom's_unpaired_electrons": {"r²SCAN+rVV10": 6.0, "RPBE": 6.0, "PBEsol": 6.0}, "bulk_metal_cohesive_energy_eV": {"r²SCAN+rVV10": 8.35, "RPBE": 7.65, "PBEsol": 9.14}, "clean_slab_in_r²SCAN+rVV10": {"work_function_eV": 4.75}, "other_runs": "Those of the lone adatom, the clean slab and the other references are in this pair's record of two atoms, and each smaller cluster's in its own.", "run_times": ["search for a cluster's structures on the learned potential PET-MAD-S v1.6.0 (99 atoms): 514 s on 8 vCPUs (AMD EPYC).", "search for a cluster's structures on the learned potential PET-OMat-S v1.0.0 (99 atoms): 206 s on 8 vCPUs (AMD EPYC).", "r²SCAN+rVV10 points of a first look at a cluster (first steps chosen on PET-MAD-S v1.6.0, corrected to them), in the DFT code, 3 runs (99 atoms): 497 to 741 s each on 16 vCPUs (Intel Xeon).", "r²SCAN+rVV10 points of a first look at a cluster (first steps chosen on PET-OMat-S v1.0.0, corrected to them), in the DFT code, 3 runs (99 atoms): 345 to 546 s each on 16 vCPUs (AMD EPYC, Intel Xeon).", "r²SCAN+rVV10 points that relax a cluster (first steps chosen on PET-MAD-S v1.6.0, corrected to them), in the DFT code, 2 runs (99 atoms): 85 to 91 s each on 8 vCPUs (AMD EPYC).", "r²SCAN+rVV10 points that relax a cluster, with the search for lower states (first steps chosen on PET-OMat-S v1.0.0, corrected to them), in the DFT code (99 atoms): 652 s on 32 vCPUs (Intel Xeon).", "RPBE points that relax a cluster, with the search for lower states (first steps chosen on PET-OMat-S v1.0.0, corrected to them), in the DFT code (99 atoms): 329 s on 32 vCPUs (Intel Xeon).", "PBEsol points that relax a cluster, with the search for lower states (first steps chosen on PET-OMat-S v1.0.0, corrected to them), in the DFT code (99 atoms): 279 s on 32 vCPUs (AMD EPYC).", "r²SCAN+rVV10 single points of a cluster lifted off its slab, with the search for lower states, in the DFT code (3 atoms): 328 s on 8 vCPUs (Intel Xeon)."]}